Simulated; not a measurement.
{"formula": "CaLaIr", "space_group": "Pnma", "property": "Bader charges", "method": {"name": "r²SCAN, with Bader's analysis of the density", "program": "our DFT code", "known_error": "In our tests on over 100 crystals, our DFT code's and VASP's mean charges of an element differed by 0.01 e in the median, and by about 0.3 e at most, in perchlorates, where our DFT code's match a calculation with all the electrons."}, "notes": ["A Bader charge is not an oxidation state: in a salt it's usually smaller, and in an alloy it also counts how the atoms share the space.", "Our own script averages the atoms' charges, and gives any maximum of the density on a bond between two like atoms of a non-metal or metalloid to those atoms.", "Electrons between the atoms, as in an electride, count as an atom's unless the density has a maximum there.", "The values leave out spin–orbit coupling."], "structure": {"cell": {"a": 8.145, "b": 4.486, "c": 8.797}, "sites": [["Ca", "4c", 0.0179, 0.25, 0.1647], ["La", "4c", 0.1606, 0.25, 0.573], ["Ir", "4c", 0.2754, 0.25, 0.8928]], "relaxed_in": "r²SCAN", "starting_structure": "a guess, made by putting other elements into another crystal's structure, and relaxing or resizing it with learned potentials"}, "values": {"mean_charges_e": {"Ca": 1.29, "La": 1.09, "Ir": -2.38}, "mean_basin_volumes_Å3": {"Ca": 15.8, "La": 24.7, "Ir": 39.9}}, "ground_state": {"method": "r²SCAN", "program": "our DFT code", "energy_above_hull_meV_per_atom": 16, "magnetic_order": "none"}, "run_times": {"this_property": ["Our DFT code, r²SCAN single point with Bader charges (12 atoms, 270 k-points): 13 s on 16 vCPUs (AMD EPYC)."]}}